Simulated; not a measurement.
{"series": "Adsorption of compounds of Al on amorphous Si₃N₄ with 4.3 F and 4.3 NH per nm², beyond DFT", "what_changes": "the ligands", "about": "These values are gathered from the members' own records, and the series may have further members that aren't given here. A pair of members is compared in the methods that have both. The methods disagree on it if two put it in opposite orders, each by more than any stated margin, and it's otherwise too close to tell if one is within that margin. Signs are counted likewise. A percentage is null where the mean size is within the margin. Agreement between methods doesn't show that they're right.", "quantities": [{"quantity": "adsorption energy, in eV", "methods_and_checks": ["Plane-wave PAW DFT, with one adsorbate in a periodic slab's cell. A learned potential proposed the poses, r²SCAN+rVV10 relaxed the best, and the other functionals took its lowest structure, which they relaxed again on metals and left as it was elsewhere, so another form may be lower in them. Each value is for the lowest structure found in which the adsorbate stays whole, counted from the clean slab and the free adsorbate, and is negative for binding. A member that reacted in every start, or in effect in its lowest structure, is missing. Reactions weren't searched for and no barrier was calculated, so a member with no remark on a lower product may be only metastable too. Members can also differ in their cell, as each one's coverage shows, and unlike surfaces in their slab's thickness and in how fully they're ended. The methods beyond DFT are single points on r²SCAN+rVV10's structures. The RPA takes the whole slab and PBEsol's orbitals, and rSE adds renormalised single excitations. A CCSD(T)-corrected value is RPA+rSE's on the slab, or failing that r²SCAN+rVV10's, plus CCSD(T)'s difference from it on a capped cluster."], "members": [{"member": "AlCl3", "note": "0.9 per nm²; Al bonded to the surface's N at 1.96 Å, hydrogen-bonded; counted from a metastable form of the clean slab; counted from the monomer, though its vapour can be largely dimers; in r²SCAN+rVV10 its class is unchecked against measurements; in CCSD(T) its class is unchecked against measurements", "CCSD(T)-corrected": -1.67, "RPA+rSE": -1.67, "RPA": -1.54, "r²SCAN+rVV10": -1.75, "rev-vdW-DF2": -1.55, "RPBE-D3": -1.56, "HSE06-D3": -1.89, "ωB97M-V": -1.77}, {"member": "AlMe2Cl", "note": "0.9 per nm²; Al bonded to the surface's N at 2.03 Å, hydrogen-bonded; counted from a metastable form of the clean slab; counted from the monomer, though its vapour can be largely dimers; in r²SCAN+rVV10 its class is unchecked against measurements; in CCSD(T) its class is unchecked against measurements", "CCSD(T)-corrected": -1.24, "RPA+rSE": -1.25, "RPA": -1.12, "r²SCAN+rVV10": -1.32, "rev-vdW-DF2": -1.15, "RPBE-D3": -1.15, "HSE06-D3": -1.43, "ωB97M-V": -1.32}, {"member": "AlMe3", "note": "0.9 per nm²; Al bonded to the surface's N at 2.09 Å; counted from a metastable form of the clean slab; counted from the monomer, though its vapour can be largely dimers; in r²SCAN+rVV10 its class is unchecked against measurements; in CCSD(T) its class is unchecked against measurements", "CCSD(T)-corrected": -0.99, "RPA+rSE": -1.01, "RPA": -0.88, "r²SCAN+rVV10": -1.07, "rev-vdW-DF2": -0.92, "RPBE-D3": -0.93, "HSE06-D3": -1.17, "ωB97M-V": -1.08}], "agreement": {"margin": 0.05, "all methods": {"on_each_member's_sign": {"agree": 3, "disagree": 0}, "on_each_pair's_order": {"agree": 3, "disagree": 0}}, "RPA+rSE against CCSD(T)-corrected": {"on_each_member's_sign": {"agree": 3, "disagree": 0}, "on_each_pair's_order": {"agree": 3, "disagree": 0}, "mean_difference": -0.01, "mean_absolute_difference_as_percent_of_the_mean_size": 0.8, "mean_absolute_difference_in_changes_between_members_as_percent_of_their_mean_size": 2.9}, "RPA against CCSD(T)-corrected": {"on_each_member's_sign": {"agree": 3, "disagree": 0}, "on_each_pair's_order": {"agree": 3, "disagree": 0}, "mean_difference": 0.12, "mean_absolute_difference_as_percent_of_the_mean_size": 9.2, "mean_absolute_difference_in_changes_between_members_as_percent_of_their_mean_size": 2.9}, "r²SCAN+rVV10 against CCSD(T)-corrected": {"on_each_member's_sign": {"agree": 3, "disagree": 0}, "on_each_pair's_order": {"agree": 3, "disagree": 0}, "mean_difference": -0.08, "mean_absolute_difference_as_percent_of_the_mean_size": 6.2, "mean_absolute_difference_in_changes_between_members_as_percent_of_their_mean_size": 0.0}, "rev-vdW-DF2 against CCSD(T)-corrected": {"on_each_member's_sign": {"agree": 3, "disagree": 0}, "on_each_pair's_order": {"agree": 3, "disagree": 0}, "mean_difference": 0.0933, "mean_absolute_difference_as_percent_of_the_mean_size": 7.2, "mean_absolute_difference_in_changes_between_members_as_percent_of_their_mean_size": 7.4}, "RPBE-D3 against CCSD(T)-corrected": {"on_each_member's_sign": {"agree": 3, "disagree": 0}, "on_each_pair's_order": {"agree": 3, "disagree": 0}, "mean_difference": 0.0867, "mean_absolute_difference_as_percent_of_the_mean_size": 6.7, "mean_absolute_difference_in_changes_between_members_as_percent_of_their_mean_size": 7.4}, "HSE06-D3 against CCSD(T)-corrected": {"on_each_member's_sign": {"agree": 3, "disagree": 0}, "on_each_pair's_order": {"agree": 3, "disagree": 0}, "mean_difference": -0.197, "mean_absolute_difference_as_percent_of_the_mean_size": 15.1, "mean_absolute_difference_in_changes_between_members_as_percent_of_their_mean_size": 5.9}, "ωB97M-V against CCSD(T)-corrected": {"on_each_member's_sign": {"agree": 3, "disagree": 0}, "on_each_pair's_order": {"agree": 3, "disagree": 0}, "mean_difference": -0.09, "mean_absolute_difference_as_percent_of_the_mean_size": 6.9, "mean_absolute_difference_in_changes_between_members_as_percent_of_their_mean_size": 2.9}}}]}